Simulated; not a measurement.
{"formula": "AgIrCl6", "space_group": "C2", "property": "altermagnetism and spin splitting", "method": {"name": "r²SCAN+rVV10", "program": "dft", "known_error": "Its classing of a given order agreed with a second analysis for all 137 antiferromagnets in our tests, so it is as sure as the calculated order and structure."}, "notes": ["These values belong to the calculated collinear order, which may well not be the real one, and another order would have others.", "The values leave out spin–orbit coupling.", "The remaining notes are on the crystal's structure and ground state.", "Without a U, the gap in r²SCAN+rVV10 of a compound with moments on an open d shell can be several times too narrow.", "With spin–orbit coupling a gap in r²SCAN+rVV10 is usually too narrow, so it needn't be nearer the real one than the gap without.", "The magnetic orders were compared without spin–orbit coupling, which is strong on Ir, and can change which is lowest.", "r²SCAN+rVV10 can choose the wrong magnetic order, or give one to a crystal that really has none."], "structure": {"cell": {"a": 6.274, "b": 10.861, "c": 5.925, "beta": 110.98}, "sites": [["Ag", "2a", 0, 0, 0], ["Ir", "2a", 0, 0.3326, 0], ["Cl", "4c", 0.2328, 0.1819, 0.2438], ["Cl", "4c", 0.2253, 0.3308, 0.7645], ["Cl", "4c", 0.229, 0.4848, 0.2421]], "relaxed_in": "r²SCAN+rVV10", "starting_structure": "a guess, made by putting other elements into another crystal's structure, and relaxing or resizing it with learned potentials"}, "values": {"is_altermagnet": false, "largest_spin_moment_within_a_sphere_μB": 0.47}, "ground_state": {"method": "r²SCAN+rVV10", "program": "dft", "energy_above_hull_meV_per_atom": 0, "magnetic_order": "antiferromagnetic"}, "notes_on_the_results": {"notes": ["In the calculated order, spins are parallel out to 3.62 Å, and opposed in all of the Ag–Ir pairs at 5.91 Å and in all of the Ag–Ag pairs at 5.92 Å. The real crystal's pattern can be another.", "It isn't an altermagnet, since a translation takes one spin's atoms to the other's, which makes the two spins' bands the same at every k-point. None of the orders that were searched is one."]}}